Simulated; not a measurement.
{"formula": "BaCr2Se4", "space_group": "Pmmn", "property": "Bader charges", "method": {"name": "r²SCAN+rVV10, with Bader's analysis of the density", "program": "our DFT code", "known_error": "In our tests on over 100 crystals, our DFT code's and VASP's mean charges of an element differed by 0.01 e in the median, and by about 0.3 e at most, in perchlorates, where our DFT code's match a calculation with all the electrons."}, "notes": ["A Bader charge is not an oxidation state: in a salt it's usually smaller, and in an alloy it also counts how the atoms share the space.", "Our own script averages the atoms' charges, and gives any maximum of the density on a bond between two like atoms of a non-metal or metalloid to those atoms.", "The remaining notes are on the crystal's structure and ground state.", "Without a U, the gap in r²SCAN+rVV10 of a compound with moments on an open d shell can be several times too narrow.", "r²SCAN+rVV10 can choose the wrong magnetic order, or give one to a crystal that really has none."], "caution": "The crystal's structure or ground state is in some doubt; see the notes after the results.", "values": {"mean_charges_e": {"Ba": 1.46, "Cr": 1.28, "Se": -1.0}, "mean_basin_volumes_Å3": {"Ba": 29.8, "Cr": 10.7, "Se": 32.0}}, "structure": {"origin_choice": 2, "cell": {"a": 7.454, "b": 14.934, "c": 6.47}, "sites": [["Ba", "2a", 0.25, 0.25, 0.1408], ["Ba", "2b", 0.25, 0.75, 0.4743], ["Cr", "4c", 0, 0, 0], ["Cr", "4e", 0.25, 0.0008, 0.4958], ["Se", "4e", 0.25, 0.0914, 0.8238], ["Se", "4e", 0.25, 0.5908, 0.1588], ["Se", "8g", 0.0004, 0.5924, 0.6664]], "relaxed_in": "r²SCAN+rVV10", "starting_structure": "a guess, made by putting other elements into another crystal's structure, and relaxing or resizing it with learned potentials"}, "ground_state": {"method": "r²SCAN+rVV10", "program": "our DFT code", "energy_above_hull_meV_per_atom": 0, "magnetic_order": "antiferromagnetic", "kind_of_order_is_decided_in_this_method": false}, "notes_on_the_results": {"notes": ["The remaining notes are on the crystal's structure and ground state.", "The magnetic order is undecided, since the lowest states are too close to rank with confidence.", "The gap depends on the order: in r²SCAN+rVV10 and on the same k-points, another state, with a net moment of 6.0 μB per formula unit, has a gap that is 0.22 eV narrower."]}, "run_times": {"this_property": ["Our DFT code, r²SCAN+rVV10 single point with Bader charges (28 atoms, 60 k-points, spin-polarised): 1.8 min on 16 vCPUs (AMD EPYC)."]}}